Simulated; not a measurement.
{"reaction": "TiHI3 + BH3 → TiH2I2 + BH2I", "what": "Exchange of ligands in the gas: I on Ti changes places with H on the B of BH3.", "about": "One reaction of two uncharged molecules in the gas. The first is a precursor for atomic layer or chemical vapour deposition, a fragment of one or the product of its earlier exchanges, and the other a co-reactant, etchant, by-product or radical that it may meet. Such reactions run where doses overlap, and are only analogues of those on a surface. The reaction was listed by rule, so the same pair may react faster in another way, and its molecules may never have been made. Each is taken as a monomer, though some, such as BH3 and many of Al's, dimerise. Formulas show which atoms are joined, and no multiple bonds.", "method": {"program": "PySCF 2.15.1, in Gaussian basis sets with density fitting. Elements beyond Kr have scalar-relativistic core potentials, and lighter ones no relativity.", "search": "The learned potential OrbMol-v2 searched each molecule's shapes, conformers and spins. It sought the path from random guesses with the bonds half made, and by drawing the free molecules together, and followed each saddle down on both sides. Isomers of one complex are taken to interconvert freely.", "structures": "The lowest few forms of each molecule and the lowest path's saddles were relaxed in ωB97X-D3(BJ), in def2-TZVP with def2-SVP on C and H. So were that path's intermediates, and the reactants' complex and the deepest one where the potential binds them by over 34 kJ/mol, in one whole spin. That functional also gave the harmonic vibrations (by finite differences), the dipoles, the Mayer bond orders and the Hirshfeld charges, whose free atoms are spherical, spin-restricted Hartree–Fock ones.", "energies": "Single points on those structures in def2-TZVPD, with no counterpoise correction. ωB97M-V is the main method, and each molecule has the spin that is lowest in it. Open shells are unrestricted, and so is a singlet saddle, pair's complex or molecule with a partly filled d shell, where ωB97X-D3(BJ) finds that lower. Those states were tested for stability only in that functional, from which the others start. The d⁰ molecules of Cr, Ru and Os were tested too, unless a doubt says otherwise, but are taken as open shells only where all four functionals prefer that by 8 kJ/mol or more, since exact exchange favours it. Other singlet molecules are restricted and untested. r²SCAN has no exact exchange, and usually puts barriers too low. Spin–orbit coupling is left out, but for the levels of free O, OH and halogen atoms, which are from separate first-order PBE0 runs in our DFT code.", "CCSD(T)": "On restricted Hartree–Fock orbitals with a frozen core, in def2-TZVPP, plus MP2's change on going to def2-QZVPP. It isn't extrapolated to a complete basis. Transition metals' outer s and p shells, and the d shells of Ga to Br and In to I, are correlated in these valence bases with no counterpoise correction, which overbinds their saddles and complexes (by up to 26 kJ/mol, or 39%, in a few tests in MP2).", "thermal_terms": "Ideal gases at 1 bar, of rigid rotors with unscaled harmonic vibrations, each in one conformer. The entropy of modes under about 100 cm⁻¹ is damped by Grimme's formula. All the methods share these terms.", "rates": "Transition-state theory from the free reactants over each saddle, with Eckart's tunnelling. That is in series with their meeting, as hard spheres 5 Å across, and with the products' parting, by detailed balance with such a meeting (or for a single product, with its falling apart at kT/h). They're forward rates, in the limit of high pressure, with any complex in a steady state. An error of 10 kJ/mol changes one eightfold at 300 °C. The shared entropies' error can be tenfold too, and isn't in the spread."}, "known_errors": ["Against measurements on small molecules, ωB97M-V missed three of our five marks. Its reaction enthalpies are off by 7 kJ/mol on average (8%) in 27 cases with no transition metal, which passed, and by 20 (24%) in 14 with one, which missed. Its 16 rates of abstraction are off threefold on average, which passed. Its 12 other rates are off twentyfold, and their changes between like cases by 106%, which missed. The worst are its only two of transition metals: Ti(NMe2)4 with NH3 is ten million times too slow, for no known reason, and Fe(CO)4 with H2, which changes spin, 20,000 times too fast. Its 20 activation energies are off by 7 kJ/mol (42%), which missed. In that order CCSD(T), which lacks that Ti case, is off by 6%, 16%, elevenfold, eightfold and 21%. Four more cases have no calculated rate. Nearly all the rates are of silanes and germanes, and none is of Mo, W, Ru, Rh or Ir, nor of an exchange between centres, a silylation, an addition to an oxo or a transfer of O.", "In 47 random cases with a rate, most of them small, a separate search from other random starts gave one over ten times higher in 1 (2%), by 300,000 times, and over ten times lower in 2.", "DFT refines only the potential's lowest saddle for a stage, unless that fails. "], "molecules": {"TiHI3": {"spin": "singlet", "reacting_bonds": ["Ti–I 2.49 Å, order 1.28"], "dipole_D": 0.35, "symmetry_number": 3}, "BH3": {"spin": "singlet", "reacting_bonds": ["B–H 1.20 Å, order 0.98"], "charges_e": ["B +0.18"], "dipole_D": 0.0, "symmetry_number": 6}, "TiH2I2": {"spin": "singlet", "reacting_bonds": ["Ti–H 1.67 Å, order 0.98"], "dipole_D": 0.07, "symmetry_number": 2}, "BH2I": {"spin": "singlet", "reacting_bonds": ["B–I 2.10 Å, order 1.36"], "charges_e": ["B +0.12"], "dipole_D": 0.52, "symmetry_number": 2}}, "reaction_enthalpy_at_298_K_kJ_mol": {"ωB97M-V": 106.3, "PW6B95-D3(BJ)": 119.1, "PBE0-D3(BJ)": 115.8, "r²SCAN-D4": 122.5, "CCSD(T)": 127.7, "range": "21.4 kJ/mol, 18% of their mean size", "signs": "agree"}, "of_which_zero_point_kJ_mol": -3.3, "reaction_entropy_at_298_K_J_mol_K": 26.6, "ωB97M-V_reaction_free_energy_at_1_bar_kJ_mol": {"100 °C": 95.8, "200 °C": 92.2, "300 °C": 88.4, "400 °C": 84.4}, "paths": [{"whole_spin": "singlet", "tries": 64, "path": "The lowest found. A lower one may exist.", "stages": [{"no_barrier": "On the potential the free reactants can fall together into an intermediate with both the old and the new bonds with no barrier. ωB97X-D3(BJ) single points at 24 places on that approach, from +2 to -121 kJ/mol over those molecules in their lowest spins, show none over 4 kJ/mol, though one between two of them wouldn't show, and that functional and basis tend to bind more than ωB97M-V does."}, {"no_barrier": "On the potential the free products can fall together into an intermediate with both the old and the new bonds with no barrier. ωB97X-D3(BJ) single points at 26 places on that approach, from +1 to -261 kJ/mol over those molecules in their lowest spins, show none over 4 kJ/mol, though one between two of them wouldn't show, and that functional and basis tend to bind more than ωB97M-V does."}], "lowest_complexes_found": [{"what": "the reactants' complex", "enthalpy_over_the_free_reactants_at_298_K_kJ_mol": {"ωB97M-V": -185.7, "PW6B95-D3(BJ)": -212.8, "PBE0-D3(BJ)": -219.2, "r²SCAN-D4": -216.0, "range": "33.5 kJ/mol, 16% of their mean size", "signs": "agree"}, "entropy_at_298_K_J_mol_K": -160.2, "parting": ["Ti–I 2.51 Å, order 1.34", "B–H 1.26 Å, order 0.65"], "forming": ["Ti–H 1.92 Å, order 0.30", "B–I 3.78 Å, order 0.00"], "other_bonds_between_the_two": ["Ti–B 2.10 Å, order 0.74", "Ti–H 1.92 Å, order 0.30", "H–B 1.26 Å, order 0.65"], "charge_on_the_first_reactants_atoms_e": 0.1}, {"what": "an intermediate with both the old and the new bonds", "enthalpy_over_the_free_reactants_at_298_K_kJ_mol": {"ωB97M-V": -101.1, "PW6B95-D3(BJ)": -114.5, "PBE0-D3(BJ)": -120.1, "r²SCAN-D4": -106.4, "range": "19.0 kJ/mol, 17% of their mean size", "signs": "agree"}, "entropy_at_298_K_J_mol_K": -154.1, "parting": ["Ti–I 2.72 Å, order 0.67", "B–H 1.25 Å, order 0.72"], "forming": ["Ti–H 1.96 Å, order 0.24", "B–I 2.28 Å, order 0.78"], "other_bonds_between_the_two": ["Ti–B 2.22 Å, order 0.51", "Ti–H 1.96 Å, order 0.24"], "charge_on_the_first_reactants_atoms_e": 0.1}]}], "rates": {"no_saddle": "The methods enter only by the reaction's free energy, so their agreement says nothing of the rate's error.", "°C": [100, 200, 300, 400], "log10_rate_constant_cm3_per_molecule_and_s": {"ωB97M-V": [-23.1, -19.8, -17.6, -16.1], "PW6B95-D3(BJ)": [-24.8, -21.2, -18.8, -17.1], "PBE0-D3(BJ)": [-24.4, -20.8, -18.5, -16.8], "r²SCAN-D4": [-25.3, -21.6, -19.1, -17.3], "CCSD(T)": [-26.0, -22.1, -19.6, -17.7], "range": [2.9, 2.3, 2.0, 1.6]}, "ωB97M-V_log10_chance_per_collision": [-13.8, -10.6, -8.5, -7.0], "ωB97M-V_limited_at_300_°C_by": "the products' parting, so this is only a ceiling, and the need to line up can make the real rate far lower"}, "doubts": ["Some of these results are doubtful; see the notes after them."], "notes_on_the_results": {"doubts": ["At 100 °C and 1 bar a complex's free energy in ωB97M-V is 126 kJ/mol under both the free reactants' and the products'. So once collisions have cooled it the pair can be held there, and the products may come far more slowly than this rate, which counts only free reactants."]}, "run_times": ["search over shapes, conformers and spins, with the learned potential OrbMol-v2, 4 runs (4 to 5 atoms): 11 to 16 s each on 4 vCPUs (AMD EPYC, Intel Xeon).", "ωB97X-D3(BJ) relaxations and vibrations, and single points in four functionals, in PySCF, 2 runs (5 atoms): 125 to 229 s each on 8 vCPUs (AMD EPYC).", "ωB97X-D3(BJ) relaxations and vibrations, and single points in four functionals, in PySCF, 2 runs (4 atoms): 14 to 46 s each on 4 vCPUs (AMD EPYC).", "search for a reaction's path, with the learned potential OrbMol-v2 (9 atoms): 131 s on 16 vCPUs (AMD EPYC).", "ωB97X-D3(BJ) single points along a path, in PySCF, 2 runs (9 atoms): 268 to 348 s each on 8 vCPUs (AMD EPYC).", "ωB97X-D3(BJ) relaxation of a complex, its vibrations, and single points in four functionals, in PySCF, 2 runs (9 atoms): 479 to 567 s each on 8 vCPUs (AMD EPYC).", "CCSD(T) in a triple-zeta basis, and MP2 in that and a quadruple-zeta one, in PySCF (5 atoms): 695 s on 16 vCPUs (Intel Xeon).", "CCSD(T) in a triple-zeta basis, and MP2 in that and a quadruple-zeta one, in PySCF, 2 runs (4 atoms): 5 to 20 s each on 4 vCPUs (AMD EPYC).", "CCSD(T) in a triple-zeta basis, and MP2 in that and a quadruple-zeta one, in PySCF (5 atoms): 280 s on 8 vCPUs (Intel Xeon)."]}